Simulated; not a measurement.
{"series": "Paramagnetic Cd on a site of a group-IV crystal, at the charge +1, with S = 3/2", "what_changes": "the host or the site, and with them perhaps the atom that holds the spin", "about": "These values are gathered from the members' own records, and the series may have further members that aren't given here. A pair of members is compared in the methods that have both. The methods disagree on it if two put it in opposite orders, each by more than any stated margin, and it's otherwise too close to tell if one is within that margin. Signs are counted likewise. A percentage is null where the mean size is within the margin. Agreement between methods doesn't show that they're right.", "quantities": [{"quantity": "the isotropic hyperfine coupling of ¹¹¹Cd, in MHz", "methods_and_checks": ["These are calculated by DFT in VASP, in HSE06, a dielectric-dependent PBE0, r²SCAN and PBEsol, all at HSE06's static structure, with no spin–orbit coupling. Even in the hybrids, a small isotropic part can be off by tens of per cent or more for that reason, as each record's tests on radicals show. Each cell has one k-point. For the same spin density a coupling goes as 1/S. Against measured couplings, HSE06's median error in size was 7% for nuclei other than transition-metal guests' own, which passed our check, and 39% for those, which missed it: d³ and d⁵ ions were too small, and the d⁷ and d⁸ ions of Co, Ni and Cu too large."], "members": [{"member": "Cd_C(+1) in diamond", "HSE06": 452.0, "DD-PBE0": 395.0, "r²SCAN": 442.0, "PBEsol": 199.0}, {"member": "Cd_Si(+1) in 4H-SiC", "note": "on the hexagonal site of Si", "HSE06": 369.0, "DD-PBE0": 294.0, "r²SCAN": 312.0, "PBEsol": 126.0}, {"member": "Cd_Si(+1) in silicon", "note": "In PBEsol this coupling differs between the one k-point and a mesh by 17% of the larger.", "HSE06": 185.0, "DD-PBE0": 126.0, "r²SCAN": 148.0, "PBEsol": 55.6}], "agreement": {"margin": 1.0, "all methods": {"on_each_member's_sign": {"agree": 3, "disagree": 0}, "on_each_pair's_order": {"agree": 3, "disagree": 0}}, "DD-PBE0 against HSE06": {"on_each_member's_sign": {"agree": 3, "disagree": 0}, "on_each_pair's_order": {"agree": 3, "disagree": 0}, "mean_difference": -63.7, "mean_absolute_difference_as_percent_of_the_mean_size": 19.0, "mean_absolute_difference_in_changes_between_members_as_percent_of_their_mean_size": 6.7}, "r²SCAN against HSE06": {"on_each_member's_sign": {"agree": 3, "disagree": 0}, "on_each_pair's_order": {"agree": 3, "disagree": 0}, "mean_difference": -34.7, "mean_absolute_difference_as_percent_of_the_mean_size": 10.3, "mean_absolute_difference_in_changes_between_members_as_percent_of_their_mean_size": 17.6}, "PBEsol against HSE06": {"on_each_member's_sign": {"agree": 3, "disagree": 0}, "on_each_pair's_order": {"agree": 3, "disagree": 0}, "mean_difference": -208.0, "mean_absolute_difference_as_percent_of_the_mean_size": 62.2, "mean_absolute_difference_in_changes_between_members_as_percent_of_their_mean_size": 46.3}}}, {"quantity": "the net spin in the space that is nearer to the guest than to any other atom, in electrons", "methods_and_checks": ["These are calculated by DFT in VASP, in HSE06, a dielectric-dependent PBE0, r²SCAN and PBEsol, all at HSE06's static structure, with no spin–orbit coupling. Even in the hybrids, a small isotropic part can be off by tens of per cent or more for that reason, as each record's tests on radicals show. Each cell has one k-point. For the same spin density a coupling goes as 1/S. Against measured couplings, HSE06's median error in size was 7% for nuclei other than transition-metal guests' own, which passed our check, and 39% for those, which missed it: d³ and d⁵ ions were too small, and the d⁷ and d⁸ ions of Co, Ni and Cu too large."], "members": [{"member": "Cd_C(+1) in diamond", "HSE06": 0.301, "DD-PBE0": 0.304, "r²SCAN": 0.289, "PBEsol": 0.31}, {"member": "Cd_Si(+1) in 4H-SiC", "note": "on the hexagonal site of Si", "HSE06": 0.227, "DD-PBE0": 0.226, "r²SCAN": 0.215, "PBEsol": 0.211}, {"member": "Cd_Si(+1) in silicon", "HSE06": 0.367, "DD-PBE0": 0.319, "r²SCAN": 0.314, "PBEsol": 0.27}], "agreement": {"margin": 0.02, "all methods": {"on_each_member's_sign": {"agree": 3, "disagree": 0}, "on_each_pair's_order": {"agree": 2, "disagree": 1}}, "DD-PBE0 against HSE06": {"on_each_member's_sign": {"agree": 3, "disagree": 0}, "on_each_pair's_order": {"agree": 2, "disagree": 0, "too_close_to_tell": 1}, "mean_difference": -0.0153, "mean_absolute_difference_as_percent_of_the_mean_size": 5.8, "mean_absolute_difference_in_changes_between_members_as_percent_of_their_mean_size": 36.4}, "r²SCAN against HSE06": {"on_each_member's_sign": {"agree": 3, "disagree": 0}, "on_each_pair's_order": {"agree": 3, "disagree": 0}, "mean_difference": -0.0257, "mean_absolute_difference_as_percent_of_the_mean_size": 8.6, "mean_absolute_difference_in_changes_between_members_as_percent_of_their_mean_size": 29.3}, "PBEsol against HSE06": {"on_each_member's_sign": {"agree": 3, "disagree": 0}, "on_each_pair's_order": {"agree": 2, "disagree": 1}, "mean_difference": -0.0347, "mean_absolute_difference_as_percent_of_the_mean_size": 13.6, "mean_absolute_difference_in_changes_between_members_as_percent_of_their_mean_size": 75.7}}}]}